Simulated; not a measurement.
{"material": "I4₁/a SrWO₄(001) on Cmcm Ta₃N₅(110)", "family": "junctions of semiconductors and insulators", "design": {"substrate": "Ta3N5", "film": "SrWO4", "fit": 1}, "method": "One abrupt interface between two stoichiometric slabs in vacuum, at 0 K, with the film strained to the substrate. Indices are on the axes of each space group's standard setting. Each crystal was relaxed beforehand in r²SCAN+rVV10 in VASP. The learned potential PET-MAD ranked its faces and endings, and with D3 chose the arrangement, and but for magnetic metals and some other magnets set the film's thinning and inner displacements and each slab's far face, which DFT holds as they are. r²SCAN+rVV10 in our DFT code (PAW, 480 eV, dipole correction) relaxed up to 6 Å on each side of the interface, and the same atoms of each slab alone, for up to three pairs of endings. The values are those of the pair with the highest work of separation less the cost of its two cuts, which is the potential's less what the bare slabs gain in DFT. Band edges are those of the unstrained bulk crystals in HSE06, plus any spin–orbit shift from r²SCAN in VASP, lined up by the atoms' potentials in each slab's middle, and followed to the interface along any field there.", "check_against_measurements": {"summary": "The valence offsets were compared with published measurements on 103 pairs, whatever face was measured, and the conduction offsets on 40, many of them derived from measured gaps. They were 0.91 and 0.93 eV off (root mean square). Half of the valence offsets were within 0.38 eV, but 19 missed by over 1 eV, and the worst by 3.9 eV. Sorted afterwards, those with a face that is said to be made neutral by a partly filled plane, or with a warning of a field, did no better than predicting no change, and those with a gap of over 6 eV were about 1.2 eV off. The work and the dipole are unchecked. About a fifth of the library was added after this comparison: most of its magnets, ordered alloys and semimetals, every crystal of over 24 atoms, and those with Pr, Nd or a noble gas.", "properties": {"valence offset": {"bar": "missed, with a mean error in a change of 0.92 eV, against a bar of 0.35 and 1.76 for predicting no change", "least_change_taken_as_resolved": "0.95 eV"}, "conduction offset": {"bar": "missed, with a mean error in a change of 0.70 eV, against a bar of 0.35 and 1.42 for predicting no change", "least_change_taken_as_resolved": "0.95 eV"}}}, "known_limit": "Our DFT code often warns that a k-mesh, which is shifted off Γ, lacks the crystal's symmetry. For 107 bulk crystals with that warning, the HSE06 gaps were within 0.1 eV of VASP's. Its effect on the slabs is untested.", "warnings": ["Nothing tests how far the two crystals would react in time, or whether this interface could be grown. Other faces, endings or oxygen contents can give very different values."], "caution": "Some of these results are doubtful; see the notes after them.", "substrate": {"formula": "Ta3N5", "space_group": "Cmcm", "lattice_lengths_A": [3.874, 10.24, 10.272], "face": "(110)", "cells_in_the_ending": 1, "outer_planes_before_relaxing": "N₃, Ta₃ at 0.6 Å, N₂ at 0.9 Å, N₂ at 1.3 Å", "on_the_relaxed_bare_face": "each element's outermost atom lies at a depth of 0.0 Å for N and 0.5 Å for Ta", "hse06_gap_eV": 2.24, "r2scan_rvv10_gap_without_spin_orbit_coupling_eV": 1.58, "spin_orbit_coupling_included": true, "bare_ionisation_energy_eV": 6.24, "bare_electron_affinity_eV": 4.01}, "film": {"formula": "SrWO4", "space_group": "I4_1/a", "lattice_lengths_A": [5.406, 5.406, 11.843], "face": "(001)", "cells_in_the_ending": 1, "outer_planes_before_relaxing": "O₂, SrW at 1.0 Å, O₂ at 2.0 Å, O₂ at 3.0 Å", "on_the_relaxed_bare_face": "each element's outermost atom lies at a depth of 0.0 Å for O, 1.0 Å for Sr and 1.0 Å for W", "note": "The lattice lengths are the unstrained crystal's, and the bare levels the strained film's.", "hse06_gap_eV": 5.95, "r2scan_rvv10_gap_without_spin_orbit_coupling_eV": 4.91, "spin_orbit_coupling_included": true, "bare_ionisation_energy_eV": 8.33, "bare_electron_affinity_eV": 2.38}, "fit": "2 cells of SrWO₄(001) on 1 of Ta₃N₅(110), with [100] along [1-10], in 56.2 Å² and 196 atoms; the film is strained by +1.3% and −5.0% in the plane and +2.0% along its normal", "values": {"valence_offset_eV": -2.69, "conduction_offset_eV": 1.03, "work_of_separation_J_per_m2": 0.99, "shortest_distance_across_A": 1.96, "interface_dipole_eV": -0.6, "alignment": "straddling (type I), with the lower conduction edge in Ta₃N₅ and the higher valence edge in Ta₃N₅"}, "standard_errors": {}, "definitions": {"valence_offset_eV": "The film's valence edge less the substrate's.", "conduction_offset_eV": "The film's conduction edge less the substrate's.", "work_of_separation_J_per_m2": "The energy to part the interface into two relaxed slabs, with the film still strained.", "shortest_distance_across_A": "The shortest distance between an atom of the substrate and one of the film.", "interface_dipole_eV": "How far joining raises the film's levels against the substrate's, from where a common vacuum level puts them."}, "search": ["the learned potential PET-MAD, with D3's dispersion, relaxed 32 placings, and has a work of separation of 1.02 J/m² for this one", "Ta₃N₅ ends, before relaxing and in one cell of its face, in N₃, Ta₃ at 0.6 Å, N₂ at 0.9 Å, N₂ at 1.3 Å", "SrWO₄ ends, before relaxing and in one cell of its face, in O₂, SrW at 1.0 Å, O₂ at 2.0 Å, O₂ at 3.0 Å"], "other_endings": [], "bonding": "shortest distance across 1.96 Å (W–N, the film's atom first); contacts within 1.17 times their covalent radii and 0.7 Å of both atoms' shortest: W–N 1.8 per nm² at 1.96 Å, O–Ta 5.3 per nm² at 1.98–2.32 Å, Sr–N 3.6 per nm² at 2.88–3.02 Å", "structure": {"cell_A": [[5.474, 0.0, 0.0], [0.0, 10.272, 0.0], [0.0, 0.0, 60.48]], "symbols": "N N N Ta Ta Ta N N N N Ta Ta Ta N N N N N N Ta Ta Ta N N N N Ta Ta Ta N N N N N N Ta Ta Ta N N N N Ta Ta Ta N N N N N N Ta Ta Ta N N N N Ta Ta Ta N N N N N N Ta Ta Ta N N N N Ta Ta Ta N N N N N N Ta Ta Ta N N N N Ta Ta Ta N N N N N N Ta Ta Ta N N N N Ta Ta Ta N N N O O Sr W O O O O Sr W O O O O Sr W O O O O Sr W O O O O Sr W O O O O Sr W O O O O Sr W O O O O Sr W O O O O Sr W O O O O Sr W O O O O Sr W O O O O Sr W O O O O Sr W O O O O Sr W O O", "substrate_atoms": 112, "positions_from_the_learned_potential_A": [[0.02, 9.51, 7.44], [0.02, 5.9, 7.44], [0.72, 2.57, 7.74], [0.86, 7.7, 7.97], [1.36, 4.5, 8.16], [1.37, 0.64, 8.16], [2.43, 9.01, 8.28], [2.42, 6.4, 8.28], [3.3, 1.21, 8.64], [3.3, 3.93, 8.64], [4.07, 5.76, 8.92], [4.07, 9.65, 8.92], [4.64, 2.57, 9.19], [5.16, 7.7, 9.47], [0.37, 0.75, 9.73], [0.37, 4.38, 9.73], [3.91, 9.51, 11.03], [3.91, 5.9, 11.03], [4.57, 2.57, 11.29], [4.96, 7.7, 11.49], [0.09, 4.53, 11.72], [0.09, 0.61, 11.72], [0.92, 9.05, 12.07], [0.92, 6.36, 12.07], [1.83, 1.22, 12.34], [1.83, 3.91, 12.34], [2.66, 5.75, 12.65], [2.66, 9.66, 12.65], [3.27, 2.57, 12.88], [3.65, 7.7, 13.03], [4.33, 0.76, 13.29], [4.33, 4.38, 13.29], [2.53, 9.52, 14.68], [2.53, 5.89, 14.68], [3.21, 2.57, 14.93], [3.6, 7.7, 15.08], [4.2, 4.52, 15.31], [4.2, 0.62, 15.31], [5.03, 9.05, 15.62], [5.03, 6.36, 15.62], [0.46, 1.22, 15.96], [0.46, 3.91, 15.96], [1.29, 5.75, 16.28], [1.29, 9.66, 16.28], [1.89, 2.57, 16.51], [2.28, 7.7, 16.65], [2.96, 0.76, 16.91], [2.96, 4.38, 16.91], [1.16, 9.52, 18.3], [1.16, 5.89, 18.3], [1.84, 2.57, 18.56], [2.23, 7.7, 18.7], [2.83, 4.52, 18.93], [2.83, 0.62, 18.93], [3.66, 9.05, 19.25], [3.66, 6.36, 19.25], [4.56, 1.22, 19.59], [4.56, 3.91, 19.59], [5.39, 5.75, 19.9], [5.39, 9.66, 19.9], [0.52, 2.57, 20.13], [0.91, 7.7, 20.27], [1.59, 0.76, 20.53], [1.59, 4.38, 20.53], [5.26, 9.52, 21.92], [5.26, 5.89, 21.92], [0.47, 2.57, 22.18], [0.86, 7.7, 22.33], [1.46, 4.52, 22.56], [1.46, 0.62, 22.56], [2.29, 9.05, 22.87], [2.29, 6.36, 22.87], [3.19, 1.22, 23.21], [3.19, 3.91, 23.21], [4.02, 5.75, 23.52], [4.02, 9.66, 23.52], [4.63, 2.57, 23.75], [5.01, 7.7, 23.9], [0.22, 0.76, 24.16], [0.22, 4.38, 24.16], [3.89, 9.52, 25.55], [3.89, 5.89, 25.55], [4.58, 2.57, 25.8], [4.96, 7.7, 25.95], [0.09, 4.52, 26.18], [0.09, 0.62, 26.18], [0.93, 9.05, 26.48], [0.91, 6.36, 26.5], [1.82, 1.23, 26.8], [1.82, 3.91, 26.79], [2.65, 5.75, 27.14], [2.66, 9.66, 27.13], [3.25, 2.55, 27.35], [3.62, 7.71, 27.52], [4.32, 0.77, 27.79], [4.32, 4.36, 27.77], [2.46, 9.57, 29.14], [2.5, 5.85, 29.14], [3.09, 2.55, 29.38], [3.51, 7.69, 29.59], [4.2, 4.49, 29.79], [4.14, 0.6, 29.87], [5.0, 9.05, 30.06], [4.9, 6.33, 30.29], [0.3, 1.22, 30.74], [0.43, 3.87, 30.33], [1.28, 5.78, 30.74], [1.31, 9.58, 30.73], [1.86, 2.48, 30.92], [2.02, 7.7, 30.94], [2.87, 0.76, 31.4], [2.87, 4.32, 31.37], [0.25, 2.45, 53.04], [4.03, 5.26, 53.04], [2.14, 3.85, 52.11], [4.88, 6.42, 52.02], [3.58, 2.13, 51.1], [0.71, 5.57, 51.11], [0.68, 3.05, 50.11], [3.6, 4.66, 50.11], [2.14, 1.28, 49.11], [4.88, 3.85, 49.16], [4.1, 2.62, 48.13], [0.18, 5.08, 48.13], [2.92, 5.07, 47.09], [1.36, 2.62, 47.09], [4.88, 6.42, 46.09], [2.14, 3.85, 46.06], [0.84, 4.58, 45.07], [3.43, 3.11, 45.07], [3.43, 5.68, 44.08], [0.84, 2.02, 44.08], [4.88, 3.85, 43.06], [2.14, 6.42, 43.09], [1.36, 5.19, 42.06], [2.92, 2.5, 42.06], [0.19, 2.5, 41.05], [4.09, 5.19, 41.05], [2.14, 3.85, 40.05], [4.88, 6.42, 40.02], [3.58, 2.02, 39.03], [0.7, 5.68, 39.03], [0.72, 3.08, 37.98], [3.51, 4.55, 38.03], [2.16, 1.27, 37.04], [4.83, 3.8, 37.08], [4.14, 2.55, 36.02], [0.07, 5.09, 36.1], [2.64, 5.2, 34.85], [1.6, 2.69, 33.14], [4.95, 6.39, 34.13], [2.56, 4.24, 33.32], [1.26, 5.62, 32.72], [4.27, 3.74, 33.46], [0.25, 7.59, 53.04], [4.03, 0.13, 53.04], [2.14, 8.99, 52.11], [4.88, 1.29, 52.02], [3.58, 7.27, 51.1], [0.71, 0.43, 51.11], [0.68, 8.18, 50.11], [3.6, 9.79, 50.11], [2.14, 6.42, 49.11], [4.88, 8.99, 49.16], [4.1, 7.76, 48.13], [0.18, 10.21, 48.13], [2.92, 10.21, 47.09], [1.36, 7.76, 47.09], [4.88, 1.28, 46.09], [2.14, 8.99, 46.06], [0.84, 9.72, 45.07], [3.43, 8.25, 45.07], [3.43, 0.54, 44.08], [0.84, 7.15, 44.08], [4.88, 8.99, 43.06], [2.14, 1.28, 43.09], [1.36, 0.06, 42.06], [2.92, 7.64, 42.06], [0.19, 7.64, 41.05], [4.09, 0.06, 41.05], [2.14, 8.98, 40.05], [4.88, 1.28, 40.02], [3.58, 7.15, 39.03], [0.7, 0.55, 39.03], [0.73, 8.3, 37.95], [3.63, 9.78, 37.98], [2.14, 6.39, 37.02], [4.92, 9.06, 36.98], [4.08, 7.81, 36.03], [0.14, 0.05, 35.92], [2.83, 0.17, 34.86], [1.33, 7.85, 35.1], [4.78, 1.31, 33.6], [2.16, 9.01, 34.05], [0.91, 9.55, 32.85], [3.51, 8.24, 33.26]], "relaxed_positions_A": [[0.02, 9.51, 7.44], [0.02, 5.9, 7.44], [0.72, 2.57, 7.74], [0.86, 7.7, 7.97], [1.36, 4.5, 8.16], [1.37, 0.64, 8.16], [2.43, 9.01, 8.28], [2.42, 6.4, 8.28], [3.3, 1.21, 8.64], [3.3, 3.93, 8.64], [4.07, 5.76, 8.92], [4.07, 9.65, 8.92], [4.64, 2.57, 9.19], [5.16, 7.7, 9.47], [0.37, 0.75, 9.73], [0.37, 4.38, 9.73], [3.91, 9.51, 11.03], [3.91, 5.9, 11.03], [4.57, 2.57, 11.29], [4.96, 7.7, 11.49], [0.09, 4.53, 11.72], [0.09, 0.61, 11.72], [0.92, 9.05, 12.07], [0.92, 6.36, 12.07], [1.83, 1.22, 12.34], [1.83, 3.91, 12.34], [2.66, 5.75, 12.65], [2.66, 9.66, 12.65], [3.27, 2.57, 12.88], [3.65, 7.7, 13.03], [4.33, 0.76, 13.29], [4.33, 4.38, 13.29], [2.53, 9.52, 14.68], [2.53, 5.89, 14.68], [3.21, 2.57, 14.93], [3.6, 7.7, 15.08], [4.2, 4.52, 15.31], [4.2, 0.62, 15.31], [5.03, 9.05, 15.62], [5.03, 6.36, 15.62], [0.46, 1.22, 15.96], [0.46, 3.91, 15.96], [1.29, 5.75, 16.28], [1.29, 9.66, 16.28], [1.89, 2.57, 16.51], [2.28, 7.7, 16.65], [2.96, 0.76, 16.91], [2.96, 4.38, 16.91], [1.16, 9.52, 18.3], [1.16, 5.89, 18.3], [1.84, 2.57, 18.56], [2.23, 7.7, 18.7], [2.83, 4.52, 18.93], [2.83, 0.62, 18.93], [3.66, 9.05, 19.25], [3.66, 6.36, 19.25], [4.56, 1.22, 19.59], [4.56, 3.91, 19.59], [5.39, 5.75, 19.9], [5.39, 9.66, 19.9], [0.52, 2.57, 20.13], [0.91, 7.7, 20.27], [1.59, 0.76, 20.53], [1.59, 4.38, 20.53], [5.26, 9.52, 21.92], [5.26, 5.89, 21.92], [0.47, 2.57, 22.18], [0.86, 7.7, 22.33], [1.46, 4.52, 22.56], [1.46, 0.62, 22.56], [2.29, 9.05, 22.87], [2.29, 6.36, 22.87], [3.19, 1.22, 23.21], [3.19, 3.91, 23.21], [4.02, 5.75, 23.52], [4.02, 9.66, 23.52], [4.63, 2.57, 23.75], [5.01, 7.7, 23.9], [0.22, 0.76, 24.16], [0.22, 4.38, 24.16], [3.89, 9.52, 25.55], [3.89, 5.89, 25.55], [4.58, 2.57, 25.8], [4.96, 7.7, 25.95], [0.09, 4.52, 26.18], [0.09, 0.62, 26.18], [0.92, 9.05, 26.49], [0.91, 6.36, 26.5], [1.83, 1.22, 26.8], [1.83, 3.91, 26.8], [2.64, 5.74, 27.14], [2.65, 9.66, 27.13], [3.26, 2.56, 27.35], [3.62, 7.71, 27.53], [4.33, 0.77, 27.8], [4.33, 4.36, 27.78], [2.47, 9.57, 29.15], [2.5, 5.85, 29.15], [3.09, 2.56, 29.39], [3.52, 7.68, 29.58], [4.22, 4.5, 29.8], [4.16, 0.59, 29.87], [5.0, 9.04, 30.08], [4.93, 6.34, 30.27], [0.33, 1.21, 30.7], [0.45, 3.88, 30.37], [1.28, 5.8, 30.76], [1.32, 9.56, 30.73], [1.89, 2.46, 30.92], [2.05, 7.7, 30.96], [2.91, 0.77, 31.43], [2.91, 4.32, 31.4], [0.26, 2.47, 53.02], [4.04, 5.28, 53.02], [2.16, 3.86, 52.08], [4.89, 6.44, 52.0], [3.59, 2.15, 51.07], [0.72, 5.58, 51.09], [0.7, 3.06, 50.09], [3.62, 4.67, 50.09], [2.16, 1.3, 49.08], [4.89, 3.86, 49.13], [4.12, 2.63, 48.11], [0.2, 5.09, 48.11], [2.94, 5.08, 47.07], [1.37, 2.64, 47.06], [4.89, 6.43, 46.07], [2.16, 3.86, 46.04], [0.86, 4.6, 45.05], [3.45, 3.13, 45.05], [3.45, 5.69, 44.05], [0.86, 2.03, 44.05], [4.89, 3.86, 43.04], [2.15, 6.43, 43.06], [1.37, 5.21, 42.04], [2.94, 2.52, 42.04], [0.2, 2.52, 41.03], [4.11, 5.21, 41.02], [2.15, 3.86, 40.03], [4.89, 6.43, 40.0], [3.6, 2.03, 39.01], [0.71, 5.7, 39.01], [0.73, 3.08, 38.01], [3.54, 4.59, 38.05], [2.18, 1.28, 37.01], [4.85, 3.82, 37.1], [4.15, 2.57, 36.05], [0.1, 5.07, 36.09], [2.7, 5.22, 34.84], [1.6, 2.68, 33.21], [4.96, 6.39, 34.12], [2.58, 4.22, 33.33], [1.26, 5.61, 32.72], [4.28, 3.7, 33.48], [0.26, 7.6, 53.02], [4.04, 0.14, 53.02], [2.16, 9.0, 52.08], [4.89, 1.3, 52.0], [3.59, 7.28, 51.07], [0.72, 0.45, 51.09], [0.7, 8.2, 50.09], [3.62, 9.81, 50.09], [2.16, 6.43, 49.08], [4.89, 9.0, 49.13], [4.12, 7.77, 48.11], [0.2, 10.23, 48.11], [2.94, 10.22, 47.07], [1.37, 7.77, 47.06], [4.89, 1.29, 46.07], [2.16, 9.0, 46.04], [0.86, 9.73, 45.05], [3.45, 8.26, 45.05], [3.45, 0.56, 44.05], [0.86, 7.17, 44.05], [4.89, 9.0, 43.04], [2.15, 1.3, 43.06], [1.37, 0.07, 42.04], [2.94, 7.65, 42.04], [0.2, 7.65, 41.03], [4.11, 0.07, 41.02], [2.15, 9.0, 40.03], [4.89, 1.3, 40.0], [3.6, 7.17, 39.01], [0.71, 0.56, 39.01], [0.74, 8.3, 37.97], [3.66, 9.8, 38.0], [2.15, 6.39, 36.98], [4.93, 9.06, 36.99], [4.09, 7.82, 36.04], [0.16, 0.05, 35.93], [2.85, 0.18, 34.89], [1.33, 7.86, 35.12], [4.79, 1.29, 33.55], [2.19, 9.01, 34.06], [0.94, 9.55, 32.85], [3.54, 8.25, 33.28]], "largest_force_eV_per_A": 0.027}, "notes_on_the_results": {"warnings": ["The joined cell has rearranged, moving an atom of O in SrWO₄ by 1.8 Å, and another search could end elsewhere."]}, "run_times": ["structure search with the learned potential PET-MAD and D3 (196 atoms): 475 s on 16 vCPUs (AMD EPYC).", "r²SCAN+rVV10 potentials and edges of a bulk crystal in our DFT code, 2 runs (12 to 16 atoms): 6 s each on 16 vCPUs (AMD EPYC).", "HSE06 band edges of a bulk crystal in our DFT code, 2 runs (12 to 16 atoms): 13 to 15 s each on 16 vCPUs (AMD EPYC, Intel Xeon).", "r²SCAN+rVV10 relaxation of a slab in our DFT code, 3 runs (84 to 196 atoms): 154 to 1,487 s each on 16 vCPUs (AMD EPYC, Intel Xeon).", "r²SCAN+rVV10 single point of a slab in our DFT code, 3 runs (84 to 196 atoms): 37 to 256 s each on 16 vCPUs (AMD EPYC, Intel Xeon)."]}